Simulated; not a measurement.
{"series": "Adsorption of compounds of Hf on amorphous SiO₂ with 2.1 OSiMe₃ and 2.1 OH per nm²", "what_changes": "the ligands", "about": "These values are gathered from the members' own records, and the series may have further members that aren't given here. A pair of members is compared in the methods that have both. The methods disagree on it if two put it in opposite orders, each by more than any stated margin, and it's otherwise too close to tell if one is within that margin. Signs are counted likewise. A percentage is null where the mean size is within the margin. Agreement between methods doesn't show that they're right.", "quantities": [{"quantity": "adsorption energy, in eV", "methods_and_checks": ["Plane-wave PAW DFT, with one adsorbate in a periodic slab's cell. A learned potential proposed the poses, r²SCAN+rVV10 relaxed the best, and the other functionals took its lowest structure, which they relaxed again on metals and left as it was elsewhere, so another form may be lower in them. Each value is for the lowest structure found in which the adsorbate stays whole, counted from the clean slab and the free adsorbate, and is negative for binding. A member that reacted in every start, or in effect in its lowest structure, is missing. Reactions weren't searched for and no barrier was calculated, so a member with no remark on a lower product may be only metastable too. Members can also differ in their cell, as each one's coverage shows, and unlike surfaces in their slab's thickness and in how fully they're ended."], "members": [{"member": "HfF4", "note": "0.7 per nm²; Hf bonded to the surface's O at 2.32 Å, reaching below the outermost atoms; counted from a metastable form of the clean slab; its class is unchecked against measurements; its own record has a doubt", "r²SCAN+rVV10": -1.49, "rev-vdW-DF2": -1.08, "RPBE-D3": -0.82, "HSE06-D3": -1.38, "ωB97M-V": -1.47}, {"member": "HfCl4", "note": "0.7 per nm²; Hf bonded to the surface's O at 2.28 Å, reaching below the outermost atoms; counted from a metastable form of the clean slab; its class is unchecked against measurements; its own record has a doubt", "r²SCAN+rVV10": -1.42, "rev-vdW-DF2": -1.15, "RPBE-D3": -0.97, "HSE06-D3": -1.53, "ωB97M-V": -1.58}, {"member": "HfBr4", "note": "0.7 per nm²; Hf bonded to the surface's O at 2.29 Å, reaching below the outermost atoms; counted from a metastable form of the clean slab; its class is unchecked against measurements; its own record has a doubt", "r²SCAN+rVV10": -1.4, "rev-vdW-DF2": -1.1, "RPBE-D3": -0.99, "HSE06-D3": -1.64, "ωB97M-V": -1.62}, {"member": "HfI4", "note": "0.7 per nm²; Hf bonded to the surface's O at 2.30 Å, reaching below the outermost atoms; counted from a metastable form of the clean slab; its class is unchecked against measurements; its own record has a doubt", "r²SCAN+rVV10": -1.31, "rev-vdW-DF2": -1.0, "RPBE-D3": -0.9, "HSE06-D3": -1.73, "ωB97M-V": -1.66}, {"member": "Hf(OMe)4", "note": "0.7 per nm²; Hf bonded to the surface's O at 2.39 Å, reaching below the outermost atoms; counted from a metastable form of the clean slab; counted from the monomer, though its vapour can be largely dimers; the search also met a lower product of a reaction, at -1.61 eV in r²SCAN+rVV10; its class is unchecked against measurements", "r²SCAN+rVV10": -1.25, "rev-vdW-DF2": -0.99, "RPBE-D3": -1.01, "HSE06-D3": -1.2, "ωB97M-V": -1.3}, {"member": "HfCp2Cl2", "note": "0.7 per nm²; hydrogen-bonded, reaching below the outermost atoms; counted from a metastable form of the clean slab; its class is unchecked against measurements", "r²SCAN+rVV10": -0.96, "rev-vdW-DF2": -0.85, "RPBE-D3": -0.86, "HSE06-D3": -1.09, "ωB97M-V": -1.1}, {"member": "HfCp2Me2", "note": "0.7 per nm²; no bond to the surface, reaching below the outermost atoms; counted from a metastable form of the clean slab; its class is unchecked against measurements", "r²SCAN+rVV10": -0.83, "rev-vdW-DF2": -0.73, "RPBE-D3": -0.8, "HSE06-D3": -0.9, "ωB97M-V": -0.96}, {"member": "Hf(OEt)4", "note": "0.7 per nm²; Hf bonded to the surface's O at 2.43 Å, hydrogen-bonded, reaching below the outermost atoms; counted from a metastable form of the clean slab; counted from the monomer, though its vapour can be largely dimers; its class is unchecked against measurements", "r²SCAN+rVV10": -1.36, "rev-vdW-DF2": -1.05, "RPBE-D3": -1.07, "HSE06-D3": -1.32, "ωB97M-V": -1.51}, {"member": "Hf(MeCp)2Me(OMe)", "note": "0.7 per nm²; hydrogen-bonded, reaching below the outermost atoms; counted from a metastable form of the clean slab; its class is unchecked against measurements", "r²SCAN+rVV10": -1.09, "rev-vdW-DF2": -0.93, "RPBE-D3": -0.93, "HSE06-D3": -1.17, "ωB97M-V": -1.26}, {"member": "HfCp(NMe2)3", "note": "0.7 per nm²; no bond to the surface, reaching below the outermost atoms; counted from a metastable form of the clean slab; its class is unchecked against measurements", "r²SCAN+rVV10": -0.81, "rev-vdW-DF2": -0.73, "RPBE-D3": -0.82, "HSE06-D3": -0.9, "ωB97M-V": -0.92}, {"member": "Hf(OiPr)4", "note": "0.7 per nm²; Hf bonded to the surface's O at 2.47 Å, hydrogen-bonded, reaching below the outermost atoms; counted from a metastable form of the clean slab; counted from the monomer, though its vapour can be largely dimers; the search also met a lower product of a reaction, at -1.15 eV in r²SCAN+rVV10; its class is unchecked against measurements", "r²SCAN+rVV10": -1.11, "rev-vdW-DF2": -0.74, "RPBE-D3": -0.75, "HSE06-D3": -1.04, "ωB97M-V": -1.32}, {"member": "Hf(NEtMe)4", "note": "0.7 per nm²; no bond to the surface, reaching below the outermost atoms; counted from a metastable form of the clean slab; its class is unchecked against measurements", "r²SCAN+rVV10": -0.96, "rev-vdW-DF2": -0.82, "RPBE-D3": -0.9, "HSE06-D3": -1.01, "ωB97M-V": -1.11}, {"member": "Hf(NEt2)4", "note": "0.7 per nm²; no bond to the surface, reaching below the outermost atoms; counted from a metastable form of the clean slab; its class is unchecked against measurements", "r²SCAN+rVV10": -0.98, "rev-vdW-DF2": -0.83, "RPBE-D3": -0.93, "HSE06-D3": -1.03, "ωB97M-V": -1.13}], "agreement": {"margin": 0.05, "all methods": {"on_each_member's_sign": {"agree": 13, "disagree": 0}, "on_each_pair's_order": {"agree": 37, "disagree": 20, "too_close_to_tell": 21}}, "rev-vdW-DF2 against r²SCAN+rVV10": {"on_each_member's_sign": {"agree": 13, "disagree": 0}, "on_each_pair's_order": {"agree": 61, "disagree": 4, "too_close_to_tell": 13}, "mean_difference": 0.228, "mean_absolute_difference_as_percent_of_the_mean_size": 19.8, "mean_absolute_difference_in_changes_between_members_as_percent_of_their_mean_size": 46.7}, "RPBE-D3 against r²SCAN+rVV10": {"on_each_member's_sign": {"agree": 13, "disagree": 0}, "on_each_pair's_order": {"agree": 41, "disagree": 14, "too_close_to_tell": 23}, "mean_difference": 0.248, "mean_absolute_difference_as_percent_of_the_mean_size": 21.6, "mean_absolute_difference_in_changes_between_members_as_percent_of_their_mean_size": 86.2}, "HSE06-D3 against r²SCAN+rVV10": {"on_each_member's_sign": {"agree": 13, "disagree": 0}, "on_each_pair's_order": {"agree": 61, "disagree": 5, "too_close_to_tell": 12}, "mean_difference": -0.0746, "mean_absolute_difference_as_percent_of_the_mean_size": 10.1, "mean_absolute_difference_in_changes_between_members_as_percent_of_their_mean_size": 55.6}, "ωB97M-V against r²SCAN+rVV10": {"on_each_member's_sign": {"agree": 13, "disagree": 0}, "on_each_pair's_order": {"agree": 62, "disagree": 4, "too_close_to_tell": 12}, "mean_difference": -0.152, "mean_absolute_difference_as_percent_of_the_mean_size": 13.4, "mean_absolute_difference_in_changes_between_members_as_percent_of_their_mean_size": 33.6}}}]}